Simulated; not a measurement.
{"film": "amorphous In–Zn oxide (In:Zn = 1:3)", "defect": "two H in an oxygen vacancy", "series": "Pairs of H in oxygen vacancies in amorphous In–Zn oxide (In:Zn = 1:3), from site to site", "method": "Plane-wave PAW DFT in our DFT code, at the one k-point (¼, ¼, ¼) and at the film's own fixed lattice. r²SCAN found the structures, with the middle of a smooth cutoff at 330 eV in the searches and then at 540 eV. HSE06, DD-PBE0 and HISS are single points at those structures, at 510 eV. DD-PBE0 has 1/ε∞ = 0.252 of exact exchange, by the film's calculated ε∞, and HISS is a double range-separated hybrid. An even number of electrons was relaxed without spin, and then tested for a lower magnetic state in r²SCAN, but in the hybrids only at saddles with a narrow gap. \"HSE06, relaxed\" is no single point, but has each structure converged again in HSE06. At each charge DFT relaxed starting structures about the site, and for a full shell that stayed there a learned potential proposed more. The lowest form at the site was taken, which needn't be the lowest in the cell. Where hops were searched, it then settled, step by step, into any lower minimum that it reaches with its electrons kept, either over less than 0.2 eV or, if that minimum is no hop away, by a way no higher than its lowest hop. Values are for the settled form unless they say otherwise. At charge 0 only forms with both H on metals were searched, and others may lie lower. At +2, which was searched less widely, the pair is H₂, or one H on metal with a hydroxyl near it. A hop moves an O or H by over 1.5 Å to another site, or changes what an H is bonded to. It keeps any trapped electrons at every minimum and saddle on its way, and in r²SCAN has a barrier back of at least 0.15 eV. Its barrier is r²SCAN's highest saddle over the start, with no zero-point energy or correction for images. Where it has several, those within 0.1 eV of that one were tested too, and some lower ones, as where its prefactor is large. Its rate adds the waiting time over any of them that lengthens the wait by a quarter or more in some method. An untested one may still be the slowest. A rate is along that one way, and counts no time in any minimum but the start. A hop's end may fall further. A single hop may be undone, so these aren't the activation energies of diffusion. Climbing-image nudged elastic bands (NEBs) ran towards the likeliest neighbouring minima. A saddle was sought at each hump, and any that converged was relaxed down both sides, until saddles, or NEBs with no hump, joined the two ends, or a few rounds had run. The lowest hops found are given, with each sort of end in turn. Rates are from harmonic transition-state theory with quantum modes and no thermal expansion, times Skodje and Truhlar's tunnelling factor for a parabolic barrier. A prefactor is one saddle's rate divided by exp(−barrier/kT), so it includes the zero-point energy, which the barrier leaves out. Every method's rate has r²SCAN's prefactor, in which any other mode within 15 cm⁻¹ of zero counts as 15. The modes are the whole cell's, at the lower cutoff. Structures and charges are r²SCAN's. In, Ga and Zn count as bonded to O within 2.65, 2.35 and 2.5 Å, and to H within 2.45, 2.2 and 2.25. A bond to O is broken or made if it passes that by 0.15 Å on both sides. Coordinates are in Å from the O, the vacant site, the H or the middle of two H.", "film's_making": "The film is modelled by 7 cubic, periodic and stoichiometric cells of 153 atoms, with no surface and no hydrogen of their own. A learned potential cooled each from a melt, at 30 K/ps from 1,900 to 700 K, at no pressure. Most compositions were cooled more slowly, but those like this one then tend to crystallise. 3 more of this film's cells were dropped for beginning to crystallise. r²SCAN relaxed the cells to zero pressure, though a cube keeps a shear stress of about 1 GPa, and aged them: it put a vacancy (neutral, and +2) or a proton at each O, or a hydride beside each metal atom, relaxed, undid that and relaxed again, and kept any form that was over 0.04 eV lower with no O–O or metal–metal bond. A wider search can still find lower ones. A sputtered or ALD film isn't made so, and its structure may differ.", "known_errors": "At 34 sites r²SCAN's search was repeated with twice the effort and another seed. Of their 50 lowest barriers, 37 stayed within 0.05 eV. The rest moved by a median of 24%, and three several-fold, mostly as the defect began in another form. At the full cutoff and with opposite finite differences, 12 hops' r²SCAN prefactors moved by 0.08 of a decade (root mean square; 20%), but the harmonic approximation itself wasn't tested. Converged again in cells eight times as large, in r²SCAN at the lower cutoff, 61 barriers moved by 0.10 eV (root mean square; 12% of their mean), and most where the defect rearranges the film widely. Nine more had saddles whose filled level lay over r²SCAN's conduction edge or within 0.3 eV of it, and at least four of those ionised. Even with their electrons kept at the defect, the nine fell by 25% on average (17% in HSE06 at those structures), and two by over 75%. At the same structures, 31 r²SCAN barriers differed in VASP by 0.05 eV (root mean square; 6%). Against the RPA at the same structures, 36 barriers of defects with H were on average 12% lower in r²SCAN, and 7 to 8% in HSE06 and DD-PBE0, while HISS's scattered by 12%. For 24 of bare vacancies, the root mean square difference was 5% in HSE06 and DD-PBE0, 10% in r²SCAN and 14% in HISS.", "lab_check": "We found no measured barrier or rate that is known to be this defect's, so these values are unchecked. Models of films' anneals and transistors' drift that were built on like calculations have missed their tests against measurements.", "cell": {"atoms": "In18 Zn54 O81", "side_Å": 12.46, "film's_density_g/cm³": 6.03}, "site": "cell 6, site 104 (Zn4), an O that was chosen at random, apart from its cell's others, but its defect then led to a lower form of the cell, in which it needn't be a typical one", "charges": [{"charge": "0", "start": {"vacant_O_site_in_the_perfect_film": {"its_metals_(and_how_many_O_each_has)": "Zn at 1.95 Å (4 O), Zn at 1.97 Å (4 O), Zn at 1.98 Å (4 O), Zn at 2.02 Å (4 O)", "Bader_charge_e": -1.28, "electron's_potential_energy_over_the_mean_at_O_eV": -0.01}, "hydrogen_is": "two H on metals", "hydrogen": [{"nearest_O_Å": 2.885, "its_metals": "Zn at 1.67 Å (3 O), Zn at 1.74 Å (2 O)", "other_H_Å": 2.65, "Bader_charge_e": -0.45}, {"nearest_O_Å": 2.376, "its_metals": "Zn at 1.59 Å (2 O), Zn at 1.89 Å (4 O)", "other_H_Å": 2.65, "Bader_charge_e": -0.44}]}, "search": "91 relaxations at neighbouring places, 25 NEBs and 34 saddles", "ionising": "It can give electrons to the conduction band, as it becomes one H on metal and a hydroxyl. In r²SCAN the lowest such way found has its top 1.29 eV over the start. That is only an upper bound, and has no rate, since the band lies well over its true edge at this k-point.", "hops": [{"hop": "H moves among the metals", "saddles_on_the_way": 3, "at_the_highest": "a rearrangement on the way", "H_moves_Å": [0.48, 1.65], "film's_change": {"furthest_move": "O by 1.38 Å", "move_over_0.5_Å": "3 O and 2 Zn", "bonds_broken": "1 In–O and 3 Zn–O", "bonds_made": "3 Zn–O"}, "saddle": {"its_unstable_mode_moves_most": "O", "hydrogen": [{"nearest_O_Å": 2.704, "its_metals": "Zn at 1.66 Å (3 O), Zn at 1.87 Å (3 O), Zn at 1.99 Å (2 O)", "other_H_Å": 2.28, "Bader_charge_e": -0.47}, {"nearest_O_Å": 2.556, "its_metals": "Zn at 1.65 Å (2 O), Zn at 1.67 Å (3 O)", "other_H_Å": 2.28, "Bader_charge_e": -0.41}], "moving_O's_metals": "Zn at 1.88 Å (4 O), Zn at 1.94 Å (4 O), Zn at 1.96 Å (4 O)", "atoms_within_3.5_Å_of_the_moving_O_xyz": "O 0.00 0.00 0.00; Zn -1.77 0.36 -0.53; Zn 1.33 -1.40 -0.12; Zn 0.42 1.76 0.76; H 0.54 -0.30 2.48; Zn -0.75 -1.31 2.36; O 2.38 1.53 0.77; O -2.51 -1.37 -1.19; Zn 0.51 0.36 -3.10; O 0.51 -3.02 -0.86; O -2.83 1.21 0.91; O 3.00 -0.72 -0.98; O 2.59 -1.53 1.50; O -0.10 3.42 -0.16; O -2.39 1.85 -1.65; O -0.03 2.18 2.73; O 1.46 1.83 -2.59", "imaginary_wavenumber_cm⁻¹": 108}, "end": {"hydrogen_is": "two H on metals", "hydrogen": [{"nearest_O_Å": 2.649, "its_metals": "Zn at 1.64 Å (3 O), Zn at 1.73 Å (3 O)", "other_H_Å": 2.16, "Bader_charge_e": -0.46}, {"nearest_O_Å": 2.52, "its_metals": "Zn at 1.60 Å (3 O), Zn at 1.69 Å (3 O)", "other_H_Å": 2.16, "Bader_charge_e": -0.42}]}, "end_over_the_start_eV": {"r²SCAN": 0.33, "HSE06": 0.28, "DD-PBE0": 0.28, "HISS": 0.22, "HSE06, relaxed": 0.28}, "barrier_eV": {"r²SCAN": 0.49, "HSE06": 0.43, "DD-PBE0": 0.43, "HISS": 0.35, "HSE06, relaxed": 0.43}, "barrier's_range_across_methods": {"eV": 0.14, "percent_of_their_mean": 33}, "zero-point_change_eV": 0.06, "rates": {"100 °C": {"prefactor_THz": 1.3, "log10_of_the_rate_per_second": {"r²SCAN": 5.5, "HSE06": 6.2, "DD-PBE0": 6.2, "HISS": 7.4, "HSE06, relaxed": 6.3}, "range_in_decades": 1.9, "H's_rate_over_D's": 0.9}, "250 °C": {"prefactor_THz": 1.9, "log10_of_the_rate_per_second": {"r²SCAN": 7.6, "HSE06": 8.1, "DD-PBE0": 8.1, "HISS": 8.9, "HSE06, relaxed": 8.1}, "range_in_decades": 1.3, "H's_rate_over_D's": 0.9}, "400 °C": {"prefactor_THz": 2.2, "log10_of_the_rate_per_second": {"r²SCAN": 8.7, "HSE06": 9.1, "DD-PBE0": 9.1, "HISS": 9.7, "HSE06, relaxed": 9.1}, "range_in_decades": 1.0, "H's_rate_over_D's": 1.0}}}]}], "note_on_the_runs": "A run of rough relaxations has up to four, with the time of all and the steps of the longest.", "run_times": ["rough r²SCAN relaxations of a search, in our DFT code, 24 runs (154 atoms): 204 to 720 s each on 8 vCPUs (AMD EPYC, Intel Xeon).", "rough r²SCAN bands, with their saddles and descents, in our DFT code, 25 runs (154 atoms): 111 to 2,352 s each on 8 vCPUs (AMD EPYC, Intel Xeon).", "r²SCAN saddle search and single point, in our DFT code, 2 runs (154 atoms): 140 to 385 s each on 8 vCPUs (AMD EPYC, Intel Xeon).", "single points in HSE06, DD-PBE0, HISS, with the search for lower states, in our DFT code, 2 runs (154 atoms): 33 to 34 s each on one H200.", "HSE06 saddle search and single point, in our DFT code (154 atoms): 23 s on one H200.", "r²SCAN relaxation and single point, in our DFT code (154 atoms): 154 s on 8 vCPUs (AMD EPYC).", "HSE06 relaxation and single point, in our DFT code (154 atoms): 21 s on one H200.", "the whole cell's rough r²SCAN force constants, by finite differences, in our DFT code, 2 runs (154 atoms): 123 to 131 s each on one H200."]}